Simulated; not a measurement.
{"formula": "Ti6Ir2N", "space_group": "C2/m", "property": "orbital make-up of the electronic states", "method": {"name": "r²SCAN, with Löwdin's projections of the states", "program": "our DFT code", "known_error": "In our tests on 61 crystals, our DFT code and VASP agreed within 0.05 eV on a centre and 1 point on a share nine times in ten, but another choice of orbitals often changes a share by 10 to 60% of itself, and typically moves a centre by 0.1 eV, or by 0.3 for an early metal's d and 0.7 for a metal's p."}, "notes": ["Our DFT code projects the states on free atoms' orbitals, made orthogonal by Löwdin's method, and our own script averages over energy, so counts and shares are approximate.", "A shell's centre is the mean energy of the middle 80% of its filled states, over all its element's atoms, and its marks are the means around their 10% and 90% points. Its count includes its share of the bonds, so a formally empty shell has one too.", "What a shell has below the lowest energy that is counted, as in the 2s bands of N, O and F, is left out, so its count can be short.", "Energies are from the Fermi level, and states are counted down to −12 eV. A shell may have gaps between its marks, so its centre is a mean and needn't be a level. Weight in a distant band can pull a mark far out, and the centre too.", "Densities of states are of both spins, and are converged to about 5%, except beside narrow peaks and in dips. Those at the Fermi level are averaged over about 0.1 eV, so beside a steep edge they take in its tail.", "The rest of the states lies in shells that aren't named, such as most elements' outer s, or in no orbital, as between the atoms. Most metals' empty p shells aren't projected on, so their neighbours' counts and shares take in part of that weight.", "These states are calculated without spin–orbit coupling, which would split Ir 5d."], "values": {"filled_shells": {"Ti 3d": {"electrons_per_atom": 2.8, "centre_eV": -1.98, "lower_mark_eV": -4.9, "upper_mark_eV": -0.3}, "Ir 5d": {"electrons_per_atom": 7.9, "centre_eV": -3.22, "lower_mark_eV": -4.0, "upper_mark_eV": -1.9}, "N 2p": {"electrons_per_atom": 4.1, "centre_eV": -5.67, "lower_mark_eV": -6.4, "upper_mark_eV": -3.5}}, "states_at_the_fermi_level_per_eV_per_atom": 0.83, "mean_states_per_eV_per_atom_in_ranges_from_the_fermi_level": {"−1.5 to 0 eV": 0.83, "−0.3 to 0 eV": 0.8, "0 to 0.3 eV": 0.76, "0 to 1.5 eV": 1.06}, "shares_at_the_fermi_level_percent": {"Ti 3d": 81, "Ir 5d": 6, "N 2p": 1, "the rest": 12}, "states_at_the_fermi_level_per_eV_per_atom_of_its_element": {"Ti 3d": 1.01, "Ir 5d": 0.22, "N 2p": 0.055}}, "structure": {"cell": {"a": 9.945, "b": 5.715, "c": 5.795, "beta": 125.5}, "sites": [["Ti", "4i", 0.2493, 0, 0.1746], ["Ti", "8j", 0.0419, 0.2475, 0.2902], ["Ir", "4i", 0.247, 0, 0.7444], ["N", "2a", 0, 0, 0]], "relaxed_in": "r²SCAN", "starting_structure": "a guess, made by putting other elements into a known structure and scaling its cell"}, "ground_state": {"method": "r²SCAN", "program": "our DFT code", "energy_above_hull_meV_per_atom": 83, "magnetic_order": "none"}, "notes_on_the_results": {"notes": ["Within 1.5 eV of the Fermi level the density of states, per eV and atom and averaged over about 0.1 eV, is highest (1.31) at +1.10 eV. Within 1.5 eV of the Fermi level it is lowest (0.46) at the lower end of that range.", "The remaining notes are on the crystal's structure and ground state.", "The crystal's relaxation began in space group P2_1/c with 18 atoms in the primitive cell, and ended within 0.03 Å of the higher symmetry of space group C2/m."]}, "run_times": {"this_property": ["Our DFT code, r²SCAN single point with density of states (9 atoms, 8×8×8 k-mesh, 14×14×14 k-mesh for the density of states): 38 s on 16 vCPUs (AMD EPYC)."]}}